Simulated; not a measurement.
{"series": "Diffusion of Zn along the Σ9 (114)[1-10] symmetric tilt boundary of metals", "what_changes": "the host", "about": "These values are gathered from the members' own records, and the series may have further members that aren't given here. A pair of members is compared in the methods that have both. The methods disagree on it if two put it in opposite orders, each by more than any stated margin, and it's otherwise too close to tell if one is within that margin. Signs are counted likewise. A percentage is null where the mean size is within the margin. Agreement between methods doesn't show that they're right.", "quantities": [{"quantity": "activation energy in the easiest direction, in eV", "methods_and_checks": ["r²SCAN forms and saddles in the DFT code, from a learned potential's search, with the other methods as single points on those structures, scaled to their own lattices. They're at 0 K, with one defect in a small periodic cell. Each activation energy counts from the lowest state in its own cell, so a boundary that binds the mover can have a higher one than the crystal and still carry more. H, B, C, N and O were made to travel only as interstitials. This sort missed its lab check, of activation energies in metals. Differences between guests in one metal were off by 0.41 eV, or 148% of their measured size. Differences between metals' self-diffusion were off by 0.50 eV, or 54% of their measured size. Most guests' measurements are of the triple product, which includes segregation, and were compared with the route's top over the guest in the perfect crystal. The median of three of our higher-energy boundaries stood for a polycrystal. Each was taken in its easiest direction, though a real polycrystal needs the harder ones too."], "members": [{"member": "Cu (fcc)", "note": "For Zn as an interstitial, or on a site beside an interstitial Cu atom, at the boundary: the host can rebuild around it into a structure that is 0.15 eV lower in r²SCAN, at the relaxations' settings. That was set aside, so its forms here are only metastable, and a route through rebuilt ones might have a lower top.", "r²SCAN": 1.44, "PBEsol": 1.54, "RPBE": 1.23}, {"member": "Mo (bcc)", "r²SCAN": 2.02, "PBEsol": 1.99, "RPBE": 1.86}, {"member": "Rh (fcc)", "r²SCAN": 2.5, "PBEsol": 2.78, "RPBE": 2.37}, {"member": "Ir (fcc)", "r²SCAN": 2.54, "PBEsol": 2.75, "RPBE": 2.36}], "agreement": {"margin": 0.05, "all methods": {"on_each_member's_sign": {"agree": 4, "disagree": 0}, "on_each_pair's_order": {"agree": 5, "disagree": 0, "too_close_to_tell": 1}}, "PBEsol against r²SCAN": {"on_each_member's_sign": {"agree": 4, "disagree": 0}, "on_each_pair's_order": {"agree": 5, "disagree": 0, "too_close_to_tell": 1}, "mean_difference": 0.14, "mean_absolute_difference_as_percent_of_the_mean_size": 7.3, "mean_absolute_difference_in_changes_between_members_as_percent_of_their_mean_size": 27.5}, "RPBE against r²SCAN": {"on_each_member's_sign": {"agree": 4, "disagree": 0}, "on_each_pair's_order": {"agree": 5, "disagree": 0, "too_close_to_tell": 1}, "mean_difference": -0.17, "mean_absolute_difference_as_percent_of_the_mean_size": 8.0, "mean_absolute_difference_in_changes_between_members_as_percent_of_their_mean_size": 6.9}}}, {"quantity": "segregation energy of the lowest state, in eV (negative where it's bound)", "methods_and_checks": ["r²SCAN forms and saddles in the DFT code, from a learned potential's search, with the other methods as single points on those structures, scaled to their own lattices. They're at 0 K, with one defect in a small periodic cell. Each activation energy counts from the lowest state in its own cell, so a boundary that binds the mover can have a higher one than the crystal and still carry more. H, B, C, N and O were made to travel only as interstitials. This sort missed its lab check, of activation energies in metals. Differences between guests in one metal were off by 0.41 eV, or 148% of their measured size. Differences between metals' self-diffusion were off by 0.50 eV, or 54% of their measured size. Most guests' measurements are of the triple product, which includes segregation, and were compared with the route's top over the guest in the perfect crystal. The median of three of our higher-energy boundaries stood for a polycrystal. Each was taken in its easiest direction, though a real polycrystal needs the harder ones too."], "members": [{"member": "Cu (fcc)", "note": "For Zn as an interstitial, or on a site beside an interstitial Cu atom, at the boundary: the host can rebuild around it into a structure that is 0.15 eV lower in r²SCAN, at the relaxations' settings. That was set aside, so its forms here are only metastable, and a route through rebuilt ones might have a lower top.", "r²SCAN": -0.08, "PBEsol": -0.09, "RPBE": -0.07}, {"member": "Mo (bcc)", "r²SCAN": -0.73, "PBEsol": -0.66, "RPBE": -0.56}, {"member": "Rh (fcc)", "r²SCAN": -0.27, "PBEsol": -0.28, "RPBE": -0.29}, {"member": "Ir (fcc)", "r²SCAN": -0.47, "PBEsol": -0.53, "RPBE": -0.47}], "agreement": {"margin": 0.05, "all methods": {"on_each_member's_sign": {"agree": 4, "disagree": 0}, "on_each_pair's_order": {"agree": 6, "disagree": 0}}, "PBEsol against r²SCAN": {"on_each_member's_sign": {"agree": 4, "disagree": 0}, "on_each_pair's_order": {"agree": 6, "disagree": 0}, "mean_difference": -0.0025, "mean_absolute_difference_as_percent_of_the_mean_size": 9.7, "mean_absolute_difference_in_changes_between_members_as_percent_of_their_mean_size": 18.1}, "RPBE against r²SCAN": {"on_each_member's_sign": {"agree": 4, "disagree": 0}, "on_each_pair's_order": {"agree": 6, "disagree": 0}, "mean_difference": 0.04, "mean_absolute_difference_as_percent_of_the_mean_size": 12.9, "mean_absolute_difference_in_changes_between_members_as_percent_of_their_mean_size": 27.0}}}, {"quantity": "activation energy in the easiest direction less the perfect crystal's, in eV", "methods_and_checks": ["r²SCAN forms and saddles in the DFT code, from a learned potential's search, with the other methods as single points on those structures, scaled to their own lattices. They're at 0 K, with one defect in a small periodic cell. Each activation energy counts from the lowest state in its own cell, so a boundary that binds the mover can have a higher one than the crystal and still carry more. H, B, C, N and O were made to travel only as interstitials. This sort missed its lab check, of activation energies in metals. Differences between guests in one metal were off by 0.41 eV, or 148% of their measured size. Differences between metals' self-diffusion were off by 0.50 eV, or 54% of their measured size. Most guests' measurements are of the triple product, which includes segregation, and were compared with the route's top over the guest in the perfect crystal. The median of three of our higher-energy boundaries stood for a polycrystal. Each was taken in its easiest direction, though a real polycrystal needs the harder ones too."], "members": [{"member": "Cu (fcc)", "note": "For Zn as an interstitial, or on a site beside an interstitial Cu atom, at the boundary: the host can rebuild around it into a structure that is 0.15 eV lower in r²SCAN, at the relaxations' settings. That was set aside, so its forms here are only metastable, and a route through rebuilt ones might have a lower top.", "r²SCAN": -0.47, "PBEsol": -0.47, "RPBE": -0.41}, {"member": "Mo (bcc)", "r²SCAN": -2.33, "PBEsol": -2.19, "RPBE": -2.06}, {"member": "Rh (fcc)", "r²SCAN": -0.98, "PBEsol": -1.03, "RPBE": -0.88}, {"member": "Ir (fcc)", "r²SCAN": -1.57, "PBEsol": -1.68, "RPBE": -1.52}], "agreement": {"margin": 0.05, "all methods": {"on_each_member's_sign": {"agree": 4, "disagree": 0}, "on_each_pair's_order": {"agree": 6, "disagree": 0}}, "PBEsol against r²SCAN": {"on_each_member's_sign": {"agree": 4, "disagree": 0}, "on_each_pair's_order": {"agree": 6, "disagree": 0}, "mean_difference": -0.005, "mean_absolute_difference_as_percent_of_the_mean_size": 5.6, "mean_absolute_difference_in_changes_between_members_as_percent_of_their_mean_size": 13.0}, "RPBE against r²SCAN": {"on_each_member's_sign": {"agree": 4, "disagree": 0}, "on_each_pair's_order": {"agree": 6, "disagree": 0}, "mean_difference": 0.12, "mean_absolute_difference_as_percent_of_the_mean_size": 9.0, "mean_absolute_difference_in_changes_between_members_as_percent_of_their_mean_size": 11.3}}}, {"quantity": "activation energy of that mover's dilute flux in the easiest direction less the perfect crystal's, in eV (with the segregation energy counted)", "methods_and_checks": ["r²SCAN forms and saddles in the DFT code, from a learned potential's search, with the other methods as single points on those structures, scaled to their own lattices. They're at 0 K, with one defect in a small periodic cell. Each activation energy counts from the lowest state in its own cell, so a boundary that binds the mover can have a higher one than the crystal and still carry more. H, B, C, N and O were made to travel only as interstitials. This sort missed its lab check, of activation energies in metals. Differences between guests in one metal were off by 0.41 eV, or 148% of their measured size. Differences between metals' self-diffusion were off by 0.50 eV, or 54% of their measured size. Most guests' measurements are of the triple product, which includes segregation, and were compared with the route's top over the guest in the perfect crystal. The median of three of our higher-energy boundaries stood for a polycrystal. Each was taken in its easiest direction, though a real polycrystal needs the harder ones too."], "members": [{"member": "Cu (fcc)", "note": "For Zn as an interstitial, or on a site beside an interstitial Cu atom, at the boundary: the host can rebuild around it into a structure that is 0.15 eV lower in r²SCAN, at the relaxations' settings. That was set aside, so its forms here are only metastable, and a route through rebuilt ones might have a lower top.", "r²SCAN": -0.55, "PBEsol": -0.56, "RPBE": -0.48}, {"member": "Mo (bcc)", "r²SCAN": -3.06, "PBEsol": -2.85, "RPBE": -2.61}, {"member": "Rh (fcc)", "r²SCAN": -1.25, "PBEsol": -1.31, "RPBE": -1.16}, {"member": "Ir (fcc)", "r²SCAN": -2.04, "PBEsol": -2.21, "RPBE": -1.99}], "agreement": {"margin": 0.05, "all methods": {"on_each_member's_sign": {"agree": 4, "disagree": 0}, "on_each_pair's_order": {"agree": 6, "disagree": 0}}, "PBEsol against r²SCAN": {"on_each_member's_sign": {"agree": 4, "disagree": 0}, "on_each_pair's_order": {"agree": 6, "disagree": 0}, "mean_difference": -0.0075, "mean_absolute_difference_as_percent_of_the_mean_size": 6.5, "mean_absolute_difference_in_changes_between_members_as_percent_of_their_mean_size": 14.3}, "RPBE against r²SCAN": {"on_each_member's_sign": {"agree": 4, "disagree": 0}, "on_each_pair's_order": {"agree": 6, "disagree": 0}, "mean_difference": 0.165, "mean_absolute_difference_as_percent_of_the_mean_size": 9.6, "mean_absolute_difference_in_changes_between_members_as_percent_of_their_mean_size": 14.7}}}]}